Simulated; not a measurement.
{"film": "amorphous In–Ga–Zn oxide (In:Ga:Zn = 1:3:2)", "defect": "an added H₂ molecule", "series": "H₂ molecules in amorphous In–Ga–Zn oxide (In:Ga:Zn = 1:3:2), from site to site", "method": "Plane-wave PAW DFT in our DFT code, at the one k-point (¼, ¼, ¼) and at the film's own fixed lattice. r²SCAN found the structures, with the middle of a smooth cutoff at 330 eV in the searches and then at 540 eV. HSE06, DD-PBE0 and HISS are single points at those structures, at 510 eV. DD-PBE0 has 1/ε∞ = 0.294 of exact exchange, by the film's calculated ε∞, and HISS is a double range-separated hybrid. An even number of electrons was relaxed without spin, and then tested for a lower magnetic state in r²SCAN, but in the hybrids only at saddles with a narrow gap. \"HSE06, relaxed\" is no single point, but has each structure converged again in HSE06. At each charge DFT relaxed starting structures about the site, and for a full shell that stayed there a learned potential proposed more. The lowest form at the site was taken, which needn't be the lowest in the cell. Where hops were searched, it then settled, step by step, into any lower minimum that it reaches with its electrons kept, either over less than 0.2 eV or, if that minimum is no hop away, by a way no higher than its lowest hop. Values are for the settled form unless they say otherwise. Only intact H₂ was searched, and a split pair may lie lower. Its turning is treated as a harmonic vibration, which is crude in a wide void. A hop moves an O or H by over 1.5 Å to another site, or changes what an H is bonded to. It keeps any trapped electrons at every minimum and saddle on its way, and in r²SCAN has a barrier back of at least 0.15 eV. Its barrier is r²SCAN's highest saddle over the start, with no zero-point energy or correction for images. Where it has several, those within 0.1 eV of that one were tested too, and some lower ones, as where its prefactor is large. Its rate adds the waiting time over any of them that lengthens the wait by a quarter or more in some method. An untested one may still be the slowest. A rate is along that one way, and counts no time in any minimum but the start. A hop's end may fall further. A single hop may be undone, so these aren't the activation energies of diffusion. Climbing-image nudged elastic bands (NEBs) ran towards the likeliest neighbouring minima. A saddle was sought at each hump, and any that converged was relaxed down both sides, until saddles, or NEBs with no hump, joined the two ends, or a few rounds had run. The lowest hops found are given, with each sort of end in turn. Rates are from harmonic transition-state theory with quantum modes and no thermal expansion, times Skodje and Truhlar's tunnelling factor for a parabolic barrier. A prefactor is one saddle's rate divided by exp(−barrier/kT), so it includes the zero-point energy, which the barrier leaves out. Every method's rate has r²SCAN's prefactor, in which any other mode within 15 cm⁻¹ of zero counts as 15. The modes are the whole cell's, at the lower cutoff. Structures and charges are r²SCAN's. In, Ga and Zn count as bonded to O within 2.65, 2.35 and 2.5 Å, and to H within 2.45, 2.2 and 2.25. A bond to O is broken or made if it passes that by 0.15 Å on both sides. Coordinates are in Å from the O, the vacant site, the H or the middle of two H.", "film's_making": "The film is modelled by 8 cubic, periodic and stoichiometric cells of 168 atoms, with no surface and no hydrogen of their own. A learned potential cooled each from a melt, at 10 K/ps from 1,900 to 700 K, at no pressure. r²SCAN relaxed the cells to zero pressure, though a cube keeps a shear stress of about 1 GPa, and aged them: it put a vacancy (neutral, and +2) or a proton at each O, or a hydride beside each metal atom, relaxed, undid that and relaxed again, and kept any form that was over 0.04 eV lower with no O–O or metal–metal bond. A wider search can still find lower ones. A sputtered or ALD film isn't made so, and its structure may differ.", "known_errors": "At 34 sites r²SCAN's search was repeated with twice the effort and another seed. Of their 50 lowest barriers, 37 stayed within 0.05 eV. The rest moved by a median of 24%, and three several-fold, mostly as the defect began in another form. At the full cutoff and with opposite finite differences, 12 hops' r²SCAN prefactors moved by 0.08 of a decade (root mean square; 20%), but the harmonic approximation itself wasn't tested. Converged again in cells eight times as large, in r²SCAN at the lower cutoff, 61 barriers moved by 0.10 eV (root mean square; 12% of their mean), and most where the defect rearranges the film widely. Nine more had saddles whose filled level lay over r²SCAN's conduction edge or within 0.3 eV of it, and at least four of those ionised. Even with their electrons kept at the defect, the nine fell by 25% on average (17% in HSE06 at those structures), and two by over 75%. At the same structures, 31 r²SCAN barriers differed in VASP by 0.05 eV (root mean square; 6%). Against the RPA at the same structures, 36 barriers of defects with H were on average 12% lower in r²SCAN, and 7 to 8% in HSE06 and DD-PBE0, while HISS's scattered by 12%. For 24 of bare vacancies, the root mean square difference was 5% in HSE06 and DD-PBE0, 10% in r²SCAN and 14% in HISS.", "lab_check": "We found no measured barrier or rate that is known to be this defect's, so these values are unchecked. Models of films' anneals and transistors' drift that were built on like calculations have missed their tests against measurements.", "cell": {"atoms": "In12 Ga36 Zn24 O96", "side_Å": 12.89, "film's_density_g/cm³": 5.48}, "site": "cell 5, site 132, an O that was chosen beside its cell's widest void", "charges": [{"charge": "0", "start": {"hydrogen_is": "H₂", "hydrogen": [{"nearest_O_Å": 2.262, "other_H_Å": 0.747, "Bader_charge_e": 0.0}, {"nearest_O_Å": 2.507, "other_H_Å": 0.747, "Bader_charge_e": -0.02}]}, "search": "132 relaxations at neighbouring places, 72 NEBs and 88 saddles", "hops": [{"hop": "H₂ moves to another place", "saddles_on_the_way": 1, "H_moves_Å": [3.8, 3.63], "film's_change": {"furthest_move": "O by 0.14 Å"}, "saddle": {"its_unstable_mode_moves_most": "H", "hydrogen": [{"nearest_O_Å": 2.317, "other_H_Å": 0.747, "Bader_charge_e": -0.01}, {"nearest_O_Å": 2.36, "other_H_Å": 0.747, "Bader_charge_e": 0.0}], "atoms_within_3.5_Å_of_the_moving_H_xyz": "H 0.00 0.00 0.00; H 0.49 0.57 -0.02; Zn -1.25 0.65 1.78; O -2.07 1.03 0.00; Zn 1.70 -1.12 1.14; O 0.25 -0.56 2.33; Ga -1.28 1.28 -1.68; O 0.37 0.75 -2.42; O 2.67 -0.24 -0.40; Ga 1.99 -0.06 -2.02; O -1.09 -2.57 0.57; O 1.71 -2.90 0.34; O -0.21 2.02 2.72", "imaginary_wavenumber_cm⁻¹": 326}, "end": {"hydrogen_is": "H₂", "hydrogen": [{"nearest_O_Å": 2.058, "other_H_Å": 0.751, "Bader_charge_e": 0.04}, {"nearest_O_Å": 2.292, "other_H_Å": 0.751, "Bader_charge_e": -0.06}]}, "end_over_the_start_eV": {"r²SCAN": 0.15, "HSE06": 0.14, "DD-PBE0": 0.13, "HISS": 0.11, "HSE06, relaxed": 0.14}, "barrier_eV": {"r²SCAN": 0.49, "HSE06": 0.51, "DD-PBE0": 0.51, "HISS": 0.54, "HSE06, relaxed": 0.52}, "barrier's_range_across_methods": {"eV": 0.05, "percent_of_their_mean": 10}, "zero-point_change_eV": 0.03, "rates": {"100 °C": {"prefactor_THz": 0.6, "log10_of_the_rate_per_second": {"r²SCAN": 5.1, "HSE06": 4.9, "DD-PBE0": 4.8, "HISS": 4.4, "HSE06, relaxed": 4.8}, "range_in_decades": 0.7, "H's_rate_over_D's": 1.2}, "250 °C": {"prefactor_THz": 0.68, "log10_of_the_rate_per_second": {"r²SCAN": 7.1, "HSE06": 6.9, "DD-PBE0": 6.9, "HISS": 6.6, "HSE06, relaxed": 6.9}, "range_in_decades": 0.5, "H's_rate_over_D's": 1.3}, "400 °C": {"prefactor_THz": 0.72, "log10_of_the_rate_per_second": {"r²SCAN": 8.2, "HSE06": 8.0, "DD-PBE0": 8.0, "HISS": 7.8, "HSE06, relaxed": 8.0}, "range_in_decades": 0.4, "H's_rate_over_D's": 1.3}}}, {"hop": "H₂ moves to another place", "saddles_on_the_way": 2, "at_the_highest": "a rearrangement on the way", "H_moves_Å": [2.12, 2.5], "film's_change": {"furthest_move": "O by 1.49 Å", "move_over_0.5_Å": "2 O, 1 Ga and 1 In", "bonds_broken": "1 In–O and 3 Ga–O", "bonds_made": "1 In–O and 1 Ga–O"}, "saddle": {"its_unstable_mode_moves_most": "Ga", "hydrogen": [{"nearest_O_Å": 2.292, "other_H_Å": 0.748, "Bader_charge_e": 0.0}, {"nearest_O_Å": 2.498, "other_H_Å": 0.748, "Bader_charge_e": -0.01}], "moving_O's_metals": "Ga at 1.83 Å (4 O), Zn at 2.00 Å (4 O)", "atoms_within_3.5_Å_of_the_moving_O_xyz": "O 0.00 0.00 0.00; Ga -0.98 -1.44 -0.55; Zn 1.60 0.10 1.18; Ga -0.40 2.20 -0.84; O -1.30 2.35 0.80; O 1.19 1.93 -1.80; O 2.42 -1.70 0.89; O -0.09 -2.40 -1.97; O -2.60 -0.97 -1.42; O 0.89 0.54 2.94; O -1.46 1.66 -2.26; Zn -0.56 1.84 2.53; Ga 2.79 1.13 -1.39; O -2.12 -2.50 0.59; O 3.17 1.02 0.34; O 2.69 -0.63 -2.02", "imaginary_wavenumber_cm⁻¹": 56}, "end": {"hydrogen_is": "H₂", "hydrogen": [{"nearest_O_Å": 2.172, "other_H_Å": 0.748, "Bader_charge_e": 0.01}, {"nearest_O_Å": 2.233, "other_H_Å": 0.748, "Bader_charge_e": -0.02}]}, "end_over_the_start_eV": {"r²SCAN": 0.14, "HSE06": 0.11, "DD-PBE0": 0.09, "HISS": 0.05, "HSE06, relaxed": 0.11}, "barrier_eV": {"r²SCAN": 0.71, "HSE06": 0.78, "DD-PBE0": 0.84, "HISS": 0.96, "HSE06, relaxed": 0.79}, "barrier's_range_across_methods": {"eV": 0.24, "percent_of_their_mean": 30}, "zero-point_change_eV": -0.06, "rates": {"100 °C": {"prefactor_THz": 38.0, "log10_of_the_rate_per_second": {"r²SCAN": 3.9, "HSE06": 3.0, "DD-PBE0": 2.2, "HISS": 0.7, "HSE06, relaxed": 2.9}, "range_in_decades": 3.3, "H's_rate_over_D's": 1.0}, "250 °C": {"prefactor_THz": 30.0, "log10_of_the_rate_per_second": {"r²SCAN": 6.6, "HSE06": 5.9, "DD-PBE0": 5.4, "HISS": 4.3, "HSE06, relaxed": 5.9}, "range_in_decades": 2.3, "H's_rate_over_D's": 1.0}, "400 °C": {"prefactor_THz": 27.0, "log10_of_the_rate_per_second": {"r²SCAN": 8.1, "HSE06": 7.6, "DD-PBE0": 7.1, "HISS": 6.3, "HSE06, relaxed": 7.5}, "range_in_decades": 1.8, "H's_rate_over_D's": 1.0}}}, {"hop": "from H₂ to one H on metal and a hydroxyl", "saddles_on_the_way": 1, "H_moves_Å": [1.38, 1.18], "film's_change": {"furthest_move": "O by 0.76 Å", "move_over_0.5_Å": "2 O", "bonds_broken": "1 Ga–O", "bonds_made": "1 Zn–O"}, "saddle": {"its_unstable_mode_moves_most": "H", "hydrogen": [{"nearest_O_Å": 1.233, "next_O_Å": 2.84, "between_those_O_Å": 3.4, "nearest_O's_metals": "Ga at 1.83 Å (4 O), Zn at 2.12 Å (4 O), Ga at 2.30 Å (6 O)", "other_H_Å": 1.062, "Bader_charge_e": 0.42}, {"nearest_O_Å": 2.27, "its_metals": "Ga at 2.06 Å (4 O)", "other_H_Å": 1.062, "Bader_charge_e": -0.43}], "atoms_within_3.5_Å_of_the_moving_H_xyz": "H 0.00 0.00 0.00; H -0.01 -0.21 -1.04; O -0.16 -0.08 1.22; Zn -1.25 -1.75 0.51; Ga -0.34 1.39 2.31; O -2.15 -1.44 -1.17; O 0.35 -2.70 1.03; O 0.01 2.78 -0.92; Ga 1.31 -1.54 2.20; Ga -1.10 -0.91 -2.64; O 0.63 2.88 1.75; O 3.27 0.63 -1.05", "imaginary_wavenumber_cm⁻¹": 1194}, "end": {"hydrogen_is": "one H on metal and a hydroxyl", "hydrogen": [{"nearest_O_Å": 0.971, "next_O_Å": 2.31, "between_those_O_Å": 3.18, "nearest_O's_metals": "Ga at 1.84 Å (4 O), Zn at 2.13 Å (4 O)", "other_H_Å": 2.628, "Bader_charge_e": 0.6}, {"nearest_O_Å": 2.443, "its_metals": "Ga at 1.59 Å (4 O)", "other_H_Å": 2.628, "Bader_charge_e": -0.42}]}, "end_over_the_start_eV": {"r²SCAN": 0.17, "HSE06": 0.09, "DD-PBE0": 0.09, "HISS": 0.13, "HSE06, relaxed": 0.1}, "barrier_eV": {"r²SCAN": 0.91, "HSE06": 0.94, "DD-PBE0": 0.98, "HISS": 1.12, "HSE06, relaxed": 0.94}, "barrier's_range_across_methods": {"eV": 0.22, "percent_of_their_mean": 22}, "zero-point_change_eV": -0.07, "rates": {"100 °C": {"prefactor_THz": 64.0, "log10_of_the_rate_per_second": {"r²SCAN": 1.6, "HSE06": 1.2, "DD-PBE0": 0.6, "HISS": -1.4, "HSE06, relaxed": 1.1}, "range_in_decades": 2.9, "H's_rate_over_D's": 5.3}, "250 °C": {"prefactor_THz": 15.0, "log10_of_the_rate_per_second": {"r²SCAN": 4.5, "HSE06": 4.2, "DD-PBE0": 3.7, "HISS": 2.4, "HSE06, relaxed": 4.1}, "range_in_decades": 2.1, "H's_rate_over_D's": 3.2}, "400 °C": {"prefactor_THz": 7.6, "log10_of_the_rate_per_second": {"r²SCAN": 6.1, "HSE06": 5.9, "DD-PBE0": 5.5, "HISS": 4.5, "HSE06, relaxed": 5.9}, "range_in_decades": 1.6, "H's_rate_over_D's": 2.6}}}]}], "note_on_the_runs": "A run of rough relaxations has up to four, with the time of all and the steps of the longest.", "run_times": ["rough r²SCAN relaxations of a search, in our DFT code, 36 runs (170 atoms): 110 to 642 s each on 8 vCPUs (AMD EPYC, Intel Xeon).", "rough r²SCAN bands, with their saddles and descents, in our DFT code, 72 runs (170 atoms): 177 to 2,732 s each on 8 vCPUs (AMD EPYC, Intel Xeon).", "r²SCAN saddle search and single point, in our DFT code, 3 runs (170 atoms): 314 to 379 s each on 8 vCPUs (AMD EPYC).", "single points in HSE06, DD-PBE0, HISS, with the search for lower states, in our DFT code, 6 runs (170 atoms): 38 to 53 s each on one H200.", "HSE06 saddle search and single point, in our DFT code, 3 runs (170 atoms): 25 to 35 s each on one H200.", "r²SCAN relaxation and single point, in our DFT code, 3 runs (170 atoms): 209 to 258 s each on 8 vCPUs (AMD EPYC).", "HSE06 relaxation and single point, in our DFT code, 3 runs (170 atoms): 22 to 30 s each on one H200.", "the whole cell's rough r²SCAN force constants, by finite differences, in our DFT code, 4 runs (170 atoms): 163 to 208 s each on one H200."]}